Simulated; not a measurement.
{"material": "amorphous Si₅₈Ta₃₂Mg₁₀ oxide", "family": "silicate, aluminate and oxynitride glasses", "design": {"Al": 0, "Mg": 10, "Sr": 0, "La": 0, "Y": 0, "Sc": 0, "Ta": 32, "Ti": 0, "nitrogen": 0}, "nominal_atomic_percent": {"Si": 18.95, "Ta": 10.46, "Mg": 3.27, "O": 67.32}, "method": "One small cell of this glass, which a learned potential quenched from the melt. r²SCAN in the DFT code relaxed the atoms without spin, in a cell whose volume the potential had set, and HSE06 was run on the result. A gap lies between a cell's highest filled and lowest empty levels at Γ, so tail and defect states count. The formation energy is from the elements' crystals and O₂ and N₂ molecules, with no correction. The quench is many orders of magnitude faster than any real melt's, and the glass has no hydrogen or pores, so a deposited film may be denser or lighter. This composition may crystallise or unmix when it is really melted.", "check_against_measurements": "None of these values has been checked against measurements.", "atoms_in_the_cell": {"Mg": 3, "O": 53, "Si": 15, "Ta": 8}, "shows_crystalline_order": false, "formation_energy_ev_per_atom": -2.908, "r2scan_gap_ev": 3.793, "hse06_gap_ev": 4.953, "relaxation": {"converged": true, "steps": 10, "energy_change_ev": -0.339, "largest_force_left_ev_per_angstrom": 0.052}, "structure_from_the_learned_potential": {"cubic_cell_side_angstrom": 10.607, "positions_angstrom": {"Mg": [[5.308, 6.877, 3.828], [5.995, 3.817, 3.04], [2.475, 5.272, 7.56]], "O": [[5.072, 8.046, 7.85], [10.415, 9.174, 2.491], [2.595, 6.766, 8.628], [4.167, 3.478, 3.654], [1.137, 3.903, 8.501], [6.227, 3.168, 8.843], [9.477, 3.066, 4.835], [3.915, 4.492, 6.351], [9.577, 5.443, 0.793], [3.376, 7.858, 5.901], [8.458, 5.301, 5.895], [4.44, 10.193, 6.44], [6.167, 0.037, 1.885], [5.027, 1.153, 10.479], [1.725, 5.707, 5.801], [9.763, 9.613, 5.358], [1.231, 3.947, 0.54], [7.028, 3.16, 6.081], [5.725, 3.909, 1.11], [9.03, 7.869, 10.27], [5.919, 8.276, 5.335], [0.404, 0.786, 3.199], [9.979, 9.942, 8.718], [0.157, 0.321, 0.493], [1.797, 0.423, 7.678], [7.367, 10.484, 4.18], [4.419, 2.086, 7.186], [1.35, 7.905, 4.278], [3.419, 6.097, 4.015], [5.822, 5.446, 7.778], [3.472, 3.77, 9.661], [0.819, 6.996, 10.556], [5.655, 6.727, 10.083], [1.137, 4.06, 3.689], [7.493, 7.444, 8.328], [9.858, 3.177, 2.128], [9.327, 3.389, 7.427], [6.703, 5.468, 3.921], [7.033, 2.276, 3.141], [4.879, 9.154, 0.125], [2.319, 2.507, 5.594], [7.146, 10.183, 9.983], [2.073, 9.119, 9.808], [9.397, 5.316, 3.512], [3.295, 7.188, 0.566], [2.184, 10.448, 4.988], [9.661, 3.273, 9.984], [8.323, 7.515, 4.512], [7.74, 9.659, 7.137], [8.641, 0.514, 1.939], [9.822, 5.688, 8.836], [1.896, 1.694, 9.85], [5.485, 7.462, 2.074]], "Si": [[10.148, 3.87, 3.579], [7.295, 0.789, 2.796], [5.984, 6.872, 8.512], [10.075, 4.1, 8.636], [5.826, 10.407, 0.346], [9.929, 6.546, 10.262], [8.186, 5.907, 4.397], [1.925, 3.281, 9.852], [2.411, 6.946, 4.989], [8.578, 3.691, 6.033], [10.177, 0.104, 1.96], [4.703, 8.615, 6.403], [10.204, 3.949, 0.775], [4.871, 7.591, 0.638], [2.238, 7.469, 9.985]], "Ta": [[1.043, 10.588, 9.444], [3.006, 0.91, 6.379], [8.279, 9.091, 8.964], [0.617, 9.69, 4.207], [5.124, 3.015, 10.304], [5.506, 3.647, 7.092], [7.837, 9.151, 5.343], [2.803, 4.125, 4.642]]}}, "structure_relaxed_by_dft": {"cubic_cell_side_angstrom": 10.607, "positions_angstrom": {"Mg": [[5.378, 6.907, 3.781], [6.043, 3.869, 2.968], [2.353, 5.146, 7.512]], "O": [[5.091, 8.14, 7.824], [10.05, 9.039, 2.756], [2.602, 6.571, 8.637], [4.226, 3.556, 3.628], [1.042, 3.795, 8.555], [6.194, 3.42, 8.864], [9.5, 3.111, 4.877], [3.913, 4.49, 6.331], [9.506, 5.545, 0.827], [3.367, 7.915, 5.916], [8.451, 5.302, 5.941], [4.441, 10.275, 6.385], [6.283, 0.028, 1.867], [5.152, 1.113, 10.411], [1.734, 5.717, 5.757], [9.759, 9.593, 5.49], [1.11, 4.035, 0.574], [7.013, 3.145, 6.057], [5.641, 3.823, 1.055], [9.057, 7.928, 10.167], [5.906, 8.355, 5.282], [0.604, 0.524, 3.062], [10.031, 9.945, 8.548], [0.138, 10.321, 0.509], [1.885, 0.628, 7.841], [7.467, 10.545, 4.148], [4.446, 2.151, 7.265], [1.423, 7.892, 4.215], [3.512, 6.119, 4.05], [5.877, 5.568, 7.546], [3.319, 3.609, 9.773], [0.83, 7.037, 10.554], [5.675, 6.715, 9.961], [1.177, 4.032, 3.668], [7.533, 7.496, 8.211], [9.77, 3.277, 2.199], [9.248, 3.374, 7.484], [6.758, 5.479, 3.912], [7.049, 2.315, 3.114], [4.976, 9.127, 0.126], [2.405, 2.534, 5.581], [7.248, 10.165, 9.985], [2.138, 9.041, 9.58], [9.486, 5.408, 3.616], [3.338, 7.208, 0.507], [2.007, 10.471, 5.208], [9.534, 3.319, 10.073], [8.28, 7.541, 4.595], [7.665, 9.792, 7.116], [8.76, 0.642, 1.922], [9.843, 5.679, 8.871], [1.576, 1.635, 10.136], [5.559, 7.316, 1.979]], "Si": [[10.178, 3.938, 3.634], [7.383, 0.845, 2.758], [6.014, 6.929, 8.398], [9.991, 4.077, 8.701], [5.915, 10.379, 0.337], [9.938, 6.586, 10.266], [8.208, 5.939, 4.454], [1.762, 3.206, 9.958], [2.467, 6.948, 4.995], [8.558, 3.699, 6.061], [10.155, 10.47, 1.997], [4.704, 8.689, 6.362], [10.096, 4.035, 0.838], [4.926, 7.542, 0.572], [2.272, 7.397, 9.923]], "Ta": [[1.008, 10.487, 9.455], [3.004, 0.957, 6.436], [8.302, 9.127, 8.865], [0.578, 9.589, 4.287], [5.053, 2.969, 10.243], [5.513, 3.708, 7.068], [7.833, 9.211, 5.342], [2.859, 4.156, 4.609]]}}, "run_times": ["a learned potential's quench at 7 K/ps in LAMMPS, 4 melts to a run, 4 runs (401 atoms): 3,547 to 3,625 s each on 4 vCPUs (AMD EPYC).", "a learned potential's quench of 6 small cells in LAMMPS (79 atoms): 180 s on 4 vCPUs (AMD EPYC).", "r²SCAN relaxation, 6 runs (77 to 79 atoms): 29 to 68 s each on 16 vCPUs (AMD EPYC, Intel Xeon).", "r²SCAN single point, 6 runs (77 to 79 atoms): 5 to 9 s each on 16 vCPUs (AMD EPYC, Intel Xeon).", "HSE06 single point, 6 runs (77 to 79 atoms): 16 to 26 s each on 16 vCPUs (AMD EPYC, Intel Xeon)."]}